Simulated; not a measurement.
{"series": "Thermal ALD from Ni(EtCp)2 and Si2Cl6 and then H2", "what_changes": "the film or its face", "about": "These values are gathered from the members' own records, and the series may have further members that aren't given here. A pair of members is compared in the methods that have both. The methods disagree on it if two put it in opposite orders, each by more than any stated margin, and it's otherwise too close to tell if one is within that margin. Signs are counted likewise. A percentage is null where the mean size is within the margin. Agreement between methods doesn't show that they're right.", "quantities": [{"quantity": "the lowest temperature at which the film grows, limited or not, in K", "methods_and_checks": ["Our own mean-field simulations of thermal ALD on one face of the film, every 25 °C from 50 to 650 °C, with rate constants from plane-wave DFT: rev-vdW-DF2's structures and vibrations, and each functional's single points. The model has only the film's own surface and buries free carbon only where a quantity says so, so it can miss the decomposition that ends a real window. It assumes that by-products never return, so that an uphill cycle can run, that a dose of Si or B limits itself, and that just one layer of a compound film can react in a cycle, and mixes freely. It also assumes that H and a co-reactant's own species don't crowd the precursor's, though in DFT's layers they do. Many windows rest on that, so a note gives rev-vdW-DF2's value with shared crowding where it differs. Each cycle has its own list of steps, whose choice can change a carbon-bearing precursor's growth hundreds of times, and decide whether there is any. A full layer can jam, since a step's products need their whole size in it, which can give a false lack of growth. Growth can be very sensitive to those sizes: making one residue 7% smaller cut one cycle's a hundredfold, and giving fragments that differ only in H their own sizes, in place of one, moved some onsets by over 200 K, in several functionals alike. Growth counts as the film's where it's near its composition, the precursor doesn't go on depositing with its residues, and no one foreign solid stays favoured, with over one atom a nm² of its foreign elements on the face, through all the doses (in unlimited growth, the precursor's) of the last cycle, or of most of the last ones where they swing. One usually is after some dose, so a real film may be impure. Growth doesn't count as self-limited where a longer dose of the precursor, or of a co-reactant with Al or Zn, was found to raise the deposit steeply, to several layers. All four functionals put every checked deposition from a halide, a carbonyl or RuO4 too far uphill, by about half of its enthalpy's mean size, so a lack of growth, or etching, may be false even where they agree. This model missed our pass mark against published processes (70% of each outcome right, and temperatures within 50 K, better than guessing their median and 75% in order). So did an earlier version, whose cases guided its changes. It ran at its own doses, on flat faces, and is fitted to no case, but wasn't built blind to any. Growth counted, self-limited or not, at any temperature that the paper tried, unless one foreign solid stayed favoured. The figures are rev-vdW-DF2's. Its new cases are too few for a pass. Of 6 processes that grew the metal, it grew it in 3, but all of those are just old cases with one more dose. In 6 that grew an oxide or a nitride, it grew no metal, but nothing else either. For 7 precursors, its temperatures of decomposition were a mean 219 K from the published ones (42% of the absolute temperature; +162 K with its sign), or 120 K (23%; +40 K) if their carbon can become graphite, against 85 K for guessing their median. Many of the published ones are only upper bounds, and one is disputed. On the old cases, which are no test of the changes, it grew the metal in 19 of the 24 that did (RPBE in 4, and rev-vdW-DF2 in 2 if every adsorbate crowds every other), and wrongly in 3 of the 11 that didn't. It was off by 78 K (16%; +58 K) in 18 lowest reported temperatures of growth, against 47 K for guessing, and by 267 K (50%; +255 K) in 8 of decomposition, or 126 K (24%; +37 K) with graphite, against 86 K. Temperatures outside 50 to 650 °C count as those ends, and without graphite 9 of the 15 precursors didn't decompose below 650 °C. Most of the processes that grew the metal burn the ligands of Ru, Rh or Ir, and none confirms the model's growth from a chloride, or of a silicide or an aluminide. The model also missed our pass mark on published processes for Co, Cu, Ni, Pt, W and four nitrides, with no silicide or aluminide among them. They were listed beforehand, but the model was then changed after runs on closely related cycles, and a few weren't calculated. In rev-vdW-DF2 it grew the metal in 13 of 15 that did (7 if every adsorbate crowds every other, and 4 in RPBE), though two of those were only a Cu precursor's own decomposition. The count stayed at 13 until more of nitrogen's steps were added, which made it 14, but that came after these results had been seen, so the gain is no test. It grew the metal in just 2 of 12 more that had been set aside as poorer tests. It grew a conducting nitride in 2 of 10 that did, and only from 450 °C. Of 28 that gave an oxide, another nitride or nothing, it wrongly grew the conductor in 11 (4 with that crowding), and nothing in 14. With O₂ or O₃ as the only co-reactant, all 12 processes of Co, Cu, Ni and W really gave oxides, but it gave the metal in 7. It was off by a mean 122 K (23% of the absolute temperature; +89 K with its sign) in 11 lowest reported temperatures of growth, most of all on the nitrides, against 79 K for guessing their median. In 11 temperatures of decomposition, many only bounds and none on Cu or Ni, it was off by 264 K (51%; +264 K), or 135 K (26%; +84 K) with graphite, against 66 K. Those figures count as 650 °C the 2 that didn't grow below that, and the 7 that didn't decompose (1 with graphite)."], "members": [{"member": "NiSi(010)", "note": "None up to 923 K in rev-vdW-DF2, optB88-vdW and RPBE. In rev-vdW-DF2 and optB88-vdW it may lie at a temperature above 673 K whose equations couldn't be integrated. The cycles already deposit from 673 K in rev-vdW-DF2 (solid SiC), 723 K in r²SCAN+rVV10 (solid SiC) and 598 K in optB88-vdW (solid C), and only the favouring of that solid keeps this from counting. How much of it would form wasn't calculated. Any metal from the precursor by itself grows at this compound face's rates, though it would soon cover the face, so such growth may be false. The precursor's carbon has no sink in the model's main runs, so any that stays shuts the face, and limits the growth by assumption. A lack of deposition by the precursor alone, or a window's upper end, is therefore no sign that it's stable. In the other limit, if its carbon can also become graphite with no barrier, which may be too easy, the precursor alone first goes on depositing at 400 °C in rev-vdW-DF2. Growth counts as self-limited at 325 to 400 °C in optB88-vdW, though it's unlimited at a lower temperature. Only thresholds tell the two apart, so it may still rise in step with the dose. ", "r²SCAN+rVV10": 823.0}, {"member": "NiSi(111)", "note": "None up to 923 K in rev-vdW-DF2, r²SCAN+rVV10, optB88-vdW and RPBE. Any metal from the precursor by itself grows at this compound face's rates, though it would soon cover the face, so such growth may be false. The precursor's carbon has no sink in the model's main runs, so any that stays shuts the face, and limits the growth by assumption. A lack of deposition by the precursor alone, or a window's upper end, is therefore no sign that it's stable. In the other limit, if its carbon can also become graphite with no barrier, which may be too easy, the precursor alone first goes on depositing at 325 °C in rev-vdW-DF2."}, {"member": "NiSi₂(111)", "note": "None up to 923 K in rev-vdW-DF2, r²SCAN+rVV10, optB88-vdW and RPBE. Any metal from the precursor by itself grows at this compound face's rates, though it would soon cover the face, so such growth may be false. The precursor's carbon has no sink in the model's main runs, so any that stays shuts the face, and limits the growth by assumption. A lack of deposition by the precursor alone, or a window's upper end, is therefore no sign that it's stable. In the other limit, if its carbon can also become graphite with no barrier, which may be too easy, the precursor alone first goes on depositing at 150 °C in rev-vdW-DF2. Growth counts as self-limited at 500 to 625 °C in r²SCAN+rVV10, though it's unlimited at a lower temperature. Only thresholds tell the two apart, so it may still rise in step with the dose. A functional was run so long at one temperature at most, so growth may start late at others too. Near or below the simulated amounts of Ni*, DFT's layers rebuild the face or react, so their saturation is unsure, and a real face may go on reacting."}, {"member": "δ-Ni₂Si(100)", "note": "None up to 923 K in RPBE. With shared crowding, none. At 125 °C rev-vdW-DF2 favours solid C after Ni(EtCp)2, by 1.13 eV an atom; and C after Si2Cl6, by 1.39 eV an atom. The model keeps such atoms on top, for another dose to remove, so a real film may be less pure, or that solid. Any metal from the precursor by itself grows at this compound face's rates, though it would soon cover the face, so such growth may be false. At 600 to 625 °C in rev-vdW-DF2 the deposit rises in step with the precursor's dose, though the precursor alone deposits almost nothing. That run has only the shared steps, and may crowd the precursor's own O, N or Si differently, so either result may be false. The precursor's carbon has no sink in the model's main runs, so any that stays shuts the face, and limits the growth by assumption. A lack of deposition by the precursor alone, or a window's upper end, is therefore no sign that it's stable. In the other limit, if its carbon can also become graphite with no barrier, which may be too easy, the precursor alone first goes on depositing at 225 °C in rev-vdW-DF2.", "rev-vdW-DF2": 348.0, "r²SCAN+rVV10": 648.0, "optB88-vdW": 423.0}]}, {"quantity": "the lowest temperature at which the precursor by itself goes on depositing its metal, or a carbide, nitride, oxide or phosphide of it, in K", "methods_and_checks": ["Our own mean-field simulations of thermal ALD on one face of the film, every 25 °C from 50 to 650 °C, with rate constants from plane-wave DFT: rev-vdW-DF2's structures and vibrations, and each functional's single points. The model has only the film's own surface and buries free carbon only where a quantity says so, so it can miss the decomposition that ends a real window. It assumes that by-products never return, so that an uphill cycle can run, that a dose of Si or B limits itself, and that just one layer of a compound film can react in a cycle, and mixes freely. It also assumes that H and a co-reactant's own species don't crowd the precursor's, though in DFT's layers they do. Many windows rest on that, so a note gives rev-vdW-DF2's value with shared crowding where it differs. Each cycle has its own list of steps, whose choice can change a carbon-bearing precursor's growth hundreds of times, and decide whether there is any. A full layer can jam, since a step's products need their whole size in it, which can give a false lack of growth. Growth can be very sensitive to those sizes: making one residue 7% smaller cut one cycle's a hundredfold, and giving fragments that differ only in H their own sizes, in place of one, moved some onsets by over 200 K, in several functionals alike. Growth counts as the film's where it's near its composition, the precursor doesn't go on depositing with its residues, and no one foreign solid stays favoured, with over one atom a nm² of its foreign elements on the face, through all the doses (in unlimited growth, the precursor's) of the last cycle, or of most of the last ones where they swing. One usually is after some dose, so a real film may be impure. Growth doesn't count as self-limited where a longer dose of the precursor, or of a co-reactant with Al or Zn, was found to raise the deposit steeply, to several layers. All four functionals put every checked deposition from a halide, a carbonyl or RuO4 too far uphill, by about half of its enthalpy's mean size, so a lack of growth, or etching, may be false even where they agree. This model missed our pass mark against published processes (70% of each outcome right, and temperatures within 50 K, better than guessing their median and 75% in order). So did an earlier version, whose cases guided its changes. It ran at its own doses, on flat faces, and is fitted to no case, but wasn't built blind to any. Growth counted, self-limited or not, at any temperature that the paper tried, unless one foreign solid stayed favoured. The figures are rev-vdW-DF2's. Its new cases are too few for a pass. Of 6 processes that grew the metal, it grew it in 3, but all of those are just old cases with one more dose. In 6 that grew an oxide or a nitride, it grew no metal, but nothing else either. For 7 precursors, its temperatures of decomposition were a mean 219 K from the published ones (42% of the absolute temperature; +162 K with its sign), or 120 K (23%; +40 K) if their carbon can become graphite, against 85 K for guessing their median. Many of the published ones are only upper bounds, and one is disputed. On the old cases, which are no test of the changes, it grew the metal in 19 of the 24 that did (RPBE in 4, and rev-vdW-DF2 in 2 if every adsorbate crowds every other), and wrongly in 3 of the 11 that didn't. It was off by 78 K (16%; +58 K) in 18 lowest reported temperatures of growth, against 47 K for guessing, and by 267 K (50%; +255 K) in 8 of decomposition, or 126 K (24%; +37 K) with graphite, against 86 K. Temperatures outside 50 to 650 °C count as those ends, and without graphite 9 of the 15 precursors didn't decompose below 650 °C. Most of the processes that grew the metal burn the ligands of Ru, Rh or Ir, and none confirms the model's growth from a chloride, or of a silicide or an aluminide. The model also missed our pass mark on published processes for Co, Cu, Ni, Pt, W and four nitrides, with no silicide or aluminide among them. They were listed beforehand, but the model was then changed after runs on closely related cycles, and a few weren't calculated. In rev-vdW-DF2 it grew the metal in 13 of 15 that did (7 if every adsorbate crowds every other, and 4 in RPBE), though two of those were only a Cu precursor's own decomposition. The count stayed at 13 until more of nitrogen's steps were added, which made it 14, but that came after these results had been seen, so the gain is no test. It grew the metal in just 2 of 12 more that had been set aside as poorer tests. It grew a conducting nitride in 2 of 10 that did, and only from 450 °C. Of 28 that gave an oxide, another nitride or nothing, it wrongly grew the conductor in 11 (4 with that crowding), and nothing in 14. With O₂ or O₃ as the only co-reactant, all 12 processes of Co, Cu, Ni and W really gave oxides, but it gave the metal in 7. It was off by a mean 122 K (23% of the absolute temperature; +89 K with its sign) in 11 lowest reported temperatures of growth, most of all on the nitrides, against 79 K for guessing their median. In 11 temperatures of decomposition, many only bounds and none on Cu or Ni, it was off by 264 K (51%; +264 K), or 135 K (26%; +84 K) with graphite, against 66 K. Those figures count as 650 °C the 2 that didn't grow below that, and the 7 that didn't decompose (1 with graphite)."], "members": [{"member": "NiSi(010)", "note": "No temperature can be given in r²SCAN+rVV10 and RPBE. With shared crowding, 448 K. Any metal from the precursor by itself grows at this compound face's rates, though it would soon cover the face, so such growth may be false. The precursor's carbon has no sink in the model's main runs, so any that stays shuts the face, and limits the growth by assumption. A lack of deposition by the precursor alone, or a window's upper end, is therefore no sign that it's stable. In the other limit, if its carbon can also become graphite with no barrier, which may be too easy, the precursor alone first goes on depositing at 400 °C in rev-vdW-DF2.", "rev-vdW-DF2": 723.0, "optB88-vdW": 473.0}, {"member": "NiSi(111)", "note": "No temperature can be given in RPBE. With shared crowding, none. Any metal from the precursor by itself grows at this compound face's rates, though it would soon cover the face, so such growth may be false. The precursor's carbon has no sink in the model's main runs, so any that stays shuts the face, and limits the growth by assumption. A lack of deposition by the precursor alone, or a window's upper end, is therefore no sign that it's stable. In the other limit, if its carbon can also become graphite with no barrier, which may be too easy, the precursor alone first goes on depositing at 325 °C in rev-vdW-DF2.", "rev-vdW-DF2": 598.0, "r²SCAN+rVV10": 698.0, "optB88-vdW": 573.0}, {"member": "NiSi₂(111)", "note": "No temperature can be given in RPBE. With shared crowding, none. Any metal from the precursor by itself grows at this compound face's rates, though it would soon cover the face, so such growth may be false. The precursor's carbon has no sink in the model's main runs, so any that stays shuts the face, and limits the growth by assumption. A lack of deposition by the precursor alone, or a window's upper end, is therefore no sign that it's stable. In the other limit, if its carbon can also become graphite with no barrier, which may be too easy, the precursor alone first goes on depositing at 150 °C in rev-vdW-DF2. Near or below the simulated amounts of Ni*, DFT's layers rebuild the face or react, so their saturation is unsure, and a real face may go on reacting.", "rev-vdW-DF2": 423.0, "r²SCAN+rVV10": 548.0, "optB88-vdW": 398.0}, {"member": "δ-Ni₂Si(100)", "note": "No temperature can be given in r²SCAN+rVV10 and RPBE. Any metal from the precursor by itself grows at this compound face's rates, though it would soon cover the face, so such growth may be false. At 600 to 625 °C in rev-vdW-DF2 the deposit rises in step with the precursor's dose, though the precursor alone deposits almost nothing. That run has only the shared steps, and may crowd the precursor's own O, N or Si differently, so either result may be false. The precursor's carbon has no sink in the model's main runs, so any that stays shuts the face, and limits the growth by assumption. A lack of deposition by the precursor alone, or a window's upper end, is therefore no sign that it's stable. In the other limit, if its carbon can also become graphite with no barrier, which may be too easy, the precursor alone first goes on depositing at 225 °C in rev-vdW-DF2.", "rev-vdW-DF2": 498.0, "optB88-vdW": 498.0}], "agreement": {"margin": 25.0, "all methods": {"on_each_member's_sign": {"agree": 4, "disagree": 0}, "on_each_pair's_order": {"agree": 4, "disagree": 1, "too_close_to_tell": 1}}, "optB88-vdW against rev-vdW-DF2": {"on_each_member's_sign": {"agree": 4, "disagree": 0}, "on_each_pair's_order": {"agree": 4, "disagree": 1, "too_close_to_tell": 1}, "mean_difference": -75.0, "mean_absolute_difference_as_percent_of_the_mean_size": 13.4, "mean_absolute_difference_in_changes_between_members_as_percent_of_their_mean_size": 75.0}, "r²SCAN+rVV10 against rev-vdW-DF2": {"on_each_member's_sign": {"agree": 2, "disagree": 0}, "on_each_pair's_order": {"agree": 1, "disagree": 0}, "mean_difference": 112.0, "mean_absolute_difference_as_percent_of_the_mean_size": 22.0, "mean_absolute_difference_in_changes_between_members_as_percent_of_their_mean_size": 14.3}}}, {"quantity": "the lowest temperature at which one dose of the precursor by itself leaves a C atom a nm² in broken ligands, in K", "methods_and_checks": ["Our own mean-field simulations of thermal ALD on one face of the film, every 25 °C from 50 to 650 °C, with rate constants from plane-wave DFT: rev-vdW-DF2's structures and vibrations, and each functional's single points. The model has only the film's own surface and buries free carbon only where a quantity says so, so it can miss the decomposition that ends a real window. It assumes that by-products never return, so that an uphill cycle can run, that a dose of Si or B limits itself, and that just one layer of a compound film can react in a cycle, and mixes freely. It also assumes that H and a co-reactant's own species don't crowd the precursor's, though in DFT's layers they do. Many windows rest on that, so a note gives rev-vdW-DF2's value with shared crowding where it differs. Each cycle has its own list of steps, whose choice can change a carbon-bearing precursor's growth hundreds of times, and decide whether there is any. A full layer can jam, since a step's products need their whole size in it, which can give a false lack of growth. Growth can be very sensitive to those sizes: making one residue 7% smaller cut one cycle's a hundredfold, and giving fragments that differ only in H their own sizes, in place of one, moved some onsets by over 200 K, in several functionals alike. Growth counts as the film's where it's near its composition, the precursor doesn't go on depositing with its residues, and no one foreign solid stays favoured, with over one atom a nm² of its foreign elements on the face, through all the doses (in unlimited growth, the precursor's) of the last cycle, or of most of the last ones where they swing. One usually is after some dose, so a real film may be impure. Growth doesn't count as self-limited where a longer dose of the precursor, or of a co-reactant with Al or Zn, was found to raise the deposit steeply, to several layers. All four functionals put every checked deposition from a halide, a carbonyl or RuO4 too far uphill, by about half of its enthalpy's mean size, so a lack of growth, or etching, may be false even where they agree. This model missed our pass mark against published processes (70% of each outcome right, and temperatures within 50 K, better than guessing their median and 75% in order). So did an earlier version, whose cases guided its changes. It ran at its own doses, on flat faces, and is fitted to no case, but wasn't built blind to any. Growth counted, self-limited or not, at any temperature that the paper tried, unless one foreign solid stayed favoured. The figures are rev-vdW-DF2's. Its new cases are too few for a pass. Of 6 processes that grew the metal, it grew it in 3, but all of those are just old cases with one more dose. In 6 that grew an oxide or a nitride, it grew no metal, but nothing else either. For 7 precursors, its temperatures of decomposition were a mean 219 K from the published ones (42% of the absolute temperature; +162 K with its sign), or 120 K (23%; +40 K) if their carbon can become graphite, against 85 K for guessing their median. Many of the published ones are only upper bounds, and one is disputed. On the old cases, which are no test of the changes, it grew the metal in 19 of the 24 that did (RPBE in 4, and rev-vdW-DF2 in 2 if every adsorbate crowds every other), and wrongly in 3 of the 11 that didn't. It was off by 78 K (16%; +58 K) in 18 lowest reported temperatures of growth, against 47 K for guessing, and by 267 K (50%; +255 K) in 8 of decomposition, or 126 K (24%; +37 K) with graphite, against 86 K. Temperatures outside 50 to 650 °C count as those ends, and without graphite 9 of the 15 precursors didn't decompose below 650 °C. Most of the processes that grew the metal burn the ligands of Ru, Rh or Ir, and none confirms the model's growth from a chloride, or of a silicide or an aluminide. The model also missed our pass mark on published processes for Co, Cu, Ni, Pt, W and four nitrides, with no silicide or aluminide among them. They were listed beforehand, but the model was then changed after runs on closely related cycles, and a few weren't calculated. In rev-vdW-DF2 it grew the metal in 13 of 15 that did (7 if every adsorbate crowds every other, and 4 in RPBE), though two of those were only a Cu precursor's own decomposition. The count stayed at 13 until more of nitrogen's steps were added, which made it 14, but that came after these results had been seen, so the gain is no test. It grew the metal in just 2 of 12 more that had been set aside as poorer tests. It grew a conducting nitride in 2 of 10 that did, and only from 450 °C. Of 28 that gave an oxide, another nitride or nothing, it wrongly grew the conductor in 11 (4 with that crowding), and nothing in 14. With O₂ or O₃ as the only co-reactant, all 12 processes of Co, Cu, Ni and W really gave oxides, but it gave the metal in 7. It was off by a mean 122 K (23% of the absolute temperature; +89 K with its sign) in 11 lowest reported temperatures of growth, most of all on the nitrides, against 79 K for guessing their median. In 11 temperatures of decomposition, many only bounds and none on Cu or Ni, it was off by 264 K (51%; +264 K), or 135 K (26%; +84 K) with graphite, against 66 K. Those figures count as 650 °C the 2 that didn't grow below that, and the 7 that didn't decompose (1 with graphite)."], "members": [{"member": "NiSi(010)", "note": "None up to 923 K in RPBE. Perhaps lower in rev-vdW-DF2, r²SCAN+rVV10 and optB88-vdW. Any metal from the precursor by itself grows at this compound face's rates, though it would soon cover the face, so such growth may be false. The precursor's carbon has no sink in the model's main runs, so any that stays shuts the face, and limits the growth by assumption. A lack of deposition by the precursor alone, or a window's upper end, is therefore no sign that it's stable. In the other limit, if its carbon can also become graphite with no barrier, which may be too easy, the precursor alone first goes on depositing at 400 °C in rev-vdW-DF2.", "rev-vdW-DF2": 323.0, "r²SCAN+rVV10": 323.0, "optB88-vdW": 323.0}, {"member": "NiSi(111)", "note": "None up to 923 K in RPBE. Perhaps lower in rev-vdW-DF2, r²SCAN+rVV10 and optB88-vdW. Any metal from the precursor by itself grows at this compound face's rates, though it would soon cover the face, so such growth may be false. The precursor's carbon has no sink in the model's main runs, so any that stays shuts the face, and limits the growth by assumption. A lack of deposition by the precursor alone, or a window's upper end, is therefore no sign that it's stable. In the other limit, if its carbon can also become graphite with no barrier, which may be too easy, the precursor alone first goes on depositing at 325 °C in rev-vdW-DF2.", "rev-vdW-DF2": 323.0, "r²SCAN+rVV10": 323.0, "optB88-vdW": 323.0}, {"member": "NiSi₂(111)", "note": "None up to 923 K in RPBE. Perhaps lower in rev-vdW-DF2, r²SCAN+rVV10 and optB88-vdW. Any metal from the precursor by itself grows at this compound face's rates, though it would soon cover the face, so such growth may be false. The precursor's carbon has no sink in the model's main runs, so any that stays shuts the face, and limits the growth by assumption. A lack of deposition by the precursor alone, or a window's upper end, is therefore no sign that it's stable. In the other limit, if its carbon can also become graphite with no barrier, which may be too easy, the precursor alone first goes on depositing at 150 °C in rev-vdW-DF2. Near or below the simulated amounts of Ni*, DFT's layers rebuild the face or react, so their saturation is unsure, and a real face may go on reacting.", "rev-vdW-DF2": 323.0, "r²SCAN+rVV10": 323.0, "optB88-vdW": 323.0}, {"member": "δ-Ni₂Si(100)", "note": "None up to 923 K in RPBE. Perhaps lower in rev-vdW-DF2, r²SCAN+rVV10 and optB88-vdW. Any metal from the precursor by itself grows at this compound face's rates, though it would soon cover the face, so such growth may be false. At 600 to 625 °C in rev-vdW-DF2 the deposit rises in step with the precursor's dose, though the precursor alone deposits almost nothing. That run has only the shared steps, and may crowd the precursor's own O, N or Si differently, so either result may be false. The precursor's carbon has no sink in the model's main runs, so any that stays shuts the face, and limits the growth by assumption. A lack of deposition by the precursor alone, or a window's upper end, is therefore no sign that it's stable. In the other limit, if its carbon can also become graphite with no barrier, which may be too easy, the precursor alone first goes on depositing at 225 °C in rev-vdW-DF2.", "rev-vdW-DF2": 323.0, "r²SCAN+rVV10": 323.0, "optB88-vdW": 323.0}], "agreement": {"margin": 25.0, "all methods": {"on_each_member's_sign": {"agree": 4, "disagree": 0}, "on_each_pair's_order": {"agree": 0, "disagree": 0, "too_close_to_tell": 6}}, "r²SCAN+rVV10 against rev-vdW-DF2": {"on_each_member's_sign": {"agree": 4, "disagree": 0}, "on_each_pair's_order": {"agree": 0, "disagree": 0, "too_close_to_tell": 6}, "mean_difference": 0.0, "mean_absolute_difference_as_percent_of_the_mean_size": 0.0, "mean_absolute_difference_in_changes_between_members_as_percent_of_their_mean_size": null}, "optB88-vdW against rev-vdW-DF2": {"on_each_member's_sign": {"agree": 4, "disagree": 0}, "on_each_pair's_order": {"agree": 0, "disagree": 0, "too_close_to_tell": 6}, "mean_difference": 0.0, "mean_absolute_difference_as_percent_of_the_mean_size": 0.0, "mean_absolute_difference_in_changes_between_members_as_percent_of_their_mean_size": null}}}, {"quantity": "the lowest temperature at which the precursor by itself goes on depositing if its carbon can also become graphite with no barrier, in K", "methods_and_checks": ["Our own mean-field simulations of thermal ALD on one face of the film, every 25 °C from 50 to 650 °C, with rate constants from plane-wave DFT: rev-vdW-DF2's structures and vibrations, and each functional's single points. The model has only the film's own surface and buries free carbon only where a quantity says so, so it can miss the decomposition that ends a real window. It assumes that by-products never return, so that an uphill cycle can run, that a dose of Si or B limits itself, and that just one layer of a compound film can react in a cycle, and mixes freely. It also assumes that H and a co-reactant's own species don't crowd the precursor's, though in DFT's layers they do. Many windows rest on that, so a note gives rev-vdW-DF2's value with shared crowding where it differs. Each cycle has its own list of steps, whose choice can change a carbon-bearing precursor's growth hundreds of times, and decide whether there is any. A full layer can jam, since a step's products need their whole size in it, which can give a false lack of growth. Growth can be very sensitive to those sizes: making one residue 7% smaller cut one cycle's a hundredfold, and giving fragments that differ only in H their own sizes, in place of one, moved some onsets by over 200 K, in several functionals alike. Growth counts as the film's where it's near its composition, the precursor doesn't go on depositing with its residues, and no one foreign solid stays favoured, with over one atom a nm² of its foreign elements on the face, through all the doses (in unlimited growth, the precursor's) of the last cycle, or of most of the last ones where they swing. One usually is after some dose, so a real film may be impure. Growth doesn't count as self-limited where a longer dose of the precursor, or of a co-reactant with Al or Zn, was found to raise the deposit steeply, to several layers. All four functionals put every checked deposition from a halide, a carbonyl or RuO4 too far uphill, by about half of its enthalpy's mean size, so a lack of growth, or etching, may be false even where they agree. This model missed our pass mark against published processes (70% of each outcome right, and temperatures within 50 K, better than guessing their median and 75% in order). So did an earlier version, whose cases guided its changes. It ran at its own doses, on flat faces, and is fitted to no case, but wasn't built blind to any. Growth counted, self-limited or not, at any temperature that the paper tried, unless one foreign solid stayed favoured. The figures are rev-vdW-DF2's. Its new cases are too few for a pass. Of 6 processes that grew the metal, it grew it in 3, but all of those are just old cases with one more dose. In 6 that grew an oxide or a nitride, it grew no metal, but nothing else either. For 7 precursors, its temperatures of decomposition were a mean 219 K from the published ones (42% of the absolute temperature; +162 K with its sign), or 120 K (23%; +40 K) if their carbon can become graphite, against 85 K for guessing their median. Many of the published ones are only upper bounds, and one is disputed. On the old cases, which are no test of the changes, it grew the metal in 19 of the 24 that did (RPBE in 4, and rev-vdW-DF2 in 2 if every adsorbate crowds every other), and wrongly in 3 of the 11 that didn't. It was off by 78 K (16%; +58 K) in 18 lowest reported temperatures of growth, against 47 K for guessing, and by 267 K (50%; +255 K) in 8 of decomposition, or 126 K (24%; +37 K) with graphite, against 86 K. Temperatures outside 50 to 650 °C count as those ends, and without graphite 9 of the 15 precursors didn't decompose below 650 °C. Most of the processes that grew the metal burn the ligands of Ru, Rh or Ir, and none confirms the model's growth from a chloride, or of a silicide or an aluminide. The model also missed our pass mark on published processes for Co, Cu, Ni, Pt, W and four nitrides, with no silicide or aluminide among them. They were listed beforehand, but the model was then changed after runs on closely related cycles, and a few weren't calculated. In rev-vdW-DF2 it grew the metal in 13 of 15 that did (7 if every adsorbate crowds every other, and 4 in RPBE), though two of those were only a Cu precursor's own decomposition. The count stayed at 13 until more of nitrogen's steps were added, which made it 14, but that came after these results had been seen, so the gain is no test. It grew the metal in just 2 of 12 more that had been set aside as poorer tests. It grew a conducting nitride in 2 of 10 that did, and only from 450 °C. Of 28 that gave an oxide, another nitride or nothing, it wrongly grew the conductor in 11 (4 with that crowding), and nothing in 14. With O₂ or O₃ as the only co-reactant, all 12 processes of Co, Cu, Ni and W really gave oxides, but it gave the metal in 7. It was off by a mean 122 K (23% of the absolute temperature; +89 K with its sign) in 11 lowest reported temperatures of growth, most of all on the nitrides, against 79 K for guessing their median. In 11 temperatures of decomposition, many only bounds and none on Cu or Ni, it was off by 264 K (51%; +264 K), or 135 K (26%; +84 K) with graphite, against 66 K. Those figures count as 650 °C the 2 that didn't grow below that, and the 7 that didn't decompose (1 with graphite)."], "members": [{"member": "NiSi(010)", "note": "No temperature can be given in RPBE. With shared crowding, 448 K. Any metal from the precursor by itself grows at this compound face's rates, though it would soon cover the face, so such growth may be false. The precursor's carbon has no sink in the model's main runs, so any that stays shuts the face, and limits the growth by assumption. A lack of deposition by the precursor alone, or a window's upper end, is therefore no sign that it's stable. In the other limit, if its carbon can also become graphite with no barrier, which may be too easy, the precursor alone first goes on depositing at 400 °C in rev-vdW-DF2.", "rev-vdW-DF2": 673.0, "r²SCAN+rVV10": 723.0, "optB88-vdW": 473.0}, {"member": "NiSi(111)", "note": "No temperature can be given in RPBE. With shared crowding, none. Any metal from the precursor by itself grows at this compound face's rates, though it would soon cover the face, so such growth may be false. The precursor's carbon has no sink in the model's main runs, so any that stays shuts the face, and limits the growth by assumption. A lack of deposition by the precursor alone, or a window's upper end, is therefore no sign that it's stable. In the other limit, if its carbon can also become graphite with no barrier, which may be too easy, the precursor alone first goes on depositing at 325 °C in rev-vdW-DF2.", "rev-vdW-DF2": 598.0, "r²SCAN+rVV10": 698.0, "optB88-vdW": 573.0}, {"member": "NiSi₂(111)", "note": "No temperature can be given in RPBE. With shared crowding, none. Any metal from the precursor by itself grows at this compound face's rates, though it would soon cover the face, so such growth may be false. The precursor's carbon has no sink in the model's main runs, so any that stays shuts the face, and limits the growth by assumption. A lack of deposition by the precursor alone, or a window's upper end, is therefore no sign that it's stable. In the other limit, if its carbon can also become graphite with no barrier, which may be too easy, the precursor alone first goes on depositing at 150 °C in rev-vdW-DF2. Near or below the simulated amounts of Ni*, DFT's layers rebuild the face or react, so their saturation is unsure, and a real face may go on reacting.", "rev-vdW-DF2": 423.0, "r²SCAN+rVV10": 548.0, "optB88-vdW": 398.0}, {"member": "δ-Ni₂Si(100)", "note": "No temperature can be given in RPBE. Any metal from the precursor by itself grows at this compound face's rates, though it would soon cover the face, so such growth may be false. At 600 to 625 °C in rev-vdW-DF2 the deposit rises in step with the precursor's dose, though the precursor alone deposits almost nothing. That run has only the shared steps, and may crowd the precursor's own O, N or Si differently, so either result may be false. The precursor's carbon has no sink in the model's main runs, so any that stays shuts the face, and limits the growth by assumption. A lack of deposition by the precursor alone, or a window's upper end, is therefore no sign that it's stable. In the other limit, if its carbon can also become graphite with no barrier, which may be too easy, the precursor alone first goes on depositing at 225 °C in rev-vdW-DF2.", "rev-vdW-DF2": 498.0, "r²SCAN+rVV10": 748.0, "optB88-vdW": 498.0}], "agreement": {"margin": 25.0, "all methods": {"on_each_member's_sign": {"agree": 4, "disagree": 0}, "on_each_pair's_order": {"agree": 3, "disagree": 2, "too_close_to_tell": 1}}, "r²SCAN+rVV10 against rev-vdW-DF2": {"on_each_member's_sign": {"agree": 4, "disagree": 0}, "on_each_pair's_order": {"agree": 3, "disagree": 1, "too_close_to_tell": 2}, "mean_difference": 131.0, "mean_absolute_difference_as_percent_of_the_mean_size": 24.0, "mean_absolute_difference_in_changes_between_members_as_percent_of_their_mean_size": 73.5}, "optB88-vdW against rev-vdW-DF2": {"on_each_member's_sign": {"agree": 4, "disagree": 0}, "on_each_pair's_order": {"agree": 4, "disagree": 1, "too_close_to_tell": 1}, "mean_difference": -62.5, "mean_absolute_difference_as_percent_of_the_mean_size": 11.4, "mean_absolute_difference_in_changes_between_members_as_percent_of_their_mean_size": 70.6}}}, {"quantity": "the width of the film's window of self-limited growth up to 400 °C, in K (25 for each temperature in it)", "methods_and_checks": ["Our own mean-field simulations of thermal ALD on one face of the film, every 25 °C from 50 to 650 °C, with rate constants from plane-wave DFT: rev-vdW-DF2's structures and vibrations, and each functional's single points. The model has only the film's own surface and buries free carbon only where a quantity says so, so it can miss the decomposition that ends a real window. It assumes that by-products never return, so that an uphill cycle can run, that a dose of Si or B limits itself, and that just one layer of a compound film can react in a cycle, and mixes freely. It also assumes that H and a co-reactant's own species don't crowd the precursor's, though in DFT's layers they do. Many windows rest on that, so a note gives rev-vdW-DF2's value with shared crowding where it differs. Each cycle has its own list of steps, whose choice can change a carbon-bearing precursor's growth hundreds of times, and decide whether there is any. A full layer can jam, since a step's products need their whole size in it, which can give a false lack of growth. Growth can be very sensitive to those sizes: making one residue 7% smaller cut one cycle's a hundredfold, and giving fragments that differ only in H their own sizes, in place of one, moved some onsets by over 200 K, in several functionals alike. Growth counts as the film's where it's near its composition, the precursor doesn't go on depositing with its residues, and no one foreign solid stays favoured, with over one atom a nm² of its foreign elements on the face, through all the doses (in unlimited growth, the precursor's) of the last cycle, or of most of the last ones where they swing. One usually is after some dose, so a real film may be impure. Growth doesn't count as self-limited where a longer dose of the precursor, or of a co-reactant with Al or Zn, was found to raise the deposit steeply, to several layers. All four functionals put every checked deposition from a halide, a carbonyl or RuO4 too far uphill, by about half of its enthalpy's mean size, so a lack of growth, or etching, may be false even where they agree. This model missed our pass mark against published processes (70% of each outcome right, and temperatures within 50 K, better than guessing their median and 75% in order). So did an earlier version, whose cases guided its changes. It ran at its own doses, on flat faces, and is fitted to no case, but wasn't built blind to any. Growth counted, self-limited or not, at any temperature that the paper tried, unless one foreign solid stayed favoured. The figures are rev-vdW-DF2's. Its new cases are too few for a pass. Of 6 processes that grew the metal, it grew it in 3, but all of those are just old cases with one more dose. In 6 that grew an oxide or a nitride, it grew no metal, but nothing else either. For 7 precursors, its temperatures of decomposition were a mean 219 K from the published ones (42% of the absolute temperature; +162 K with its sign), or 120 K (23%; +40 K) if their carbon can become graphite, against 85 K for guessing their median. Many of the published ones are only upper bounds, and one is disputed. On the old cases, which are no test of the changes, it grew the metal in 19 of the 24 that did (RPBE in 4, and rev-vdW-DF2 in 2 if every adsorbate crowds every other), and wrongly in 3 of the 11 that didn't. It was off by 78 K (16%; +58 K) in 18 lowest reported temperatures of growth, against 47 K for guessing, and by 267 K (50%; +255 K) in 8 of decomposition, or 126 K (24%; +37 K) with graphite, against 86 K. Temperatures outside 50 to 650 °C count as those ends, and without graphite 9 of the 15 precursors didn't decompose below 650 °C. Most of the processes that grew the metal burn the ligands of Ru, Rh or Ir, and none confirms the model's growth from a chloride, or of a silicide or an aluminide. The model also missed our pass mark on published processes for Co, Cu, Ni, Pt, W and four nitrides, with no silicide or aluminide among them. They were listed beforehand, but the model was then changed after runs on closely related cycles, and a few weren't calculated. In rev-vdW-DF2 it grew the metal in 13 of 15 that did (7 if every adsorbate crowds every other, and 4 in RPBE), though two of those were only a Cu precursor's own decomposition. The count stayed at 13 until more of nitrogen's steps were added, which made it 14, but that came after these results had been seen, so the gain is no test. It grew the metal in just 2 of 12 more that had been set aside as poorer tests. It grew a conducting nitride in 2 of 10 that did, and only from 450 °C. Of 28 that gave an oxide, another nitride or nothing, it wrongly grew the conductor in 11 (4 with that crowding), and nothing in 14. With O₂ or O₃ as the only co-reactant, all 12 processes of Co, Cu, Ni and W really gave oxides, but it gave the metal in 7. It was off by a mean 122 K (23% of the absolute temperature; +89 K with its sign) in 11 lowest reported temperatures of growth, most of all on the nitrides, against 79 K for guessing their median. In 11 temperatures of decomposition, many only bounds and none on Cu or Ni, it was off by 264 K (51%; +264 K), or 135 K (26%; +84 K) with graphite, against 66 K. Those figures count as 650 °C the 2 that didn't grow below that, and the 7 that didn't decompose (1 with graphite)."], "members": [{"member": "NiSi(010)", "note": "Any metal from the precursor by itself grows at this compound face's rates, though it would soon cover the face, so such growth may be false. The precursor's carbon has no sink in the model's main runs, so any that stays shuts the face, and limits the growth by assumption. A lack of deposition by the precursor alone, or a window's upper end, is therefore no sign that it's stable. In the other limit, if its carbon can also become graphite with no barrier, which may be too easy, the precursor alone first goes on depositing at 400 °C in rev-vdW-DF2. Growth counts as self-limited at 325 to 400 °C in optB88-vdW, though it's unlimited at a lower temperature. Only thresholds tell the two apart, so it may still rise in step with the dose. ", "rev-vdW-DF2": 0.0, "r²SCAN+rVV10": 0.0, "optB88-vdW": 0.0, "RPBE": 0.0}, {"member": "NiSi(111)", "note": "Any metal from the precursor by itself grows at this compound face's rates, though it would soon cover the face, so such growth may be false. The precursor's carbon has no sink in the model's main runs, so any that stays shuts the face, and limits the growth by assumption. A lack of deposition by the precursor alone, or a window's upper end, is therefore no sign that it's stable. In the other limit, if its carbon can also become graphite with no barrier, which may be too easy, the precursor alone first goes on depositing at 325 °C in rev-vdW-DF2.", "rev-vdW-DF2": 0.0, "r²SCAN+rVV10": 0.0, "optB88-vdW": 0.0, "RPBE": 0.0}, {"member": "NiSi₂(111)", "note": "Any metal from the precursor by itself grows at this compound face's rates, though it would soon cover the face, so such growth may be false. The precursor's carbon has no sink in the model's main runs, so any that stays shuts the face, and limits the growth by assumption. A lack of deposition by the precursor alone, or a window's upper end, is therefore no sign that it's stable. In the other limit, if its carbon can also become graphite with no barrier, which may be too easy, the precursor alone first goes on depositing at 150 °C in rev-vdW-DF2. Growth counts as self-limited at 500 to 625 °C in r²SCAN+rVV10, though it's unlimited at a lower temperature. Only thresholds tell the two apart, so it may still rise in step with the dose. A functional was run so long at one temperature at most, so growth may start late at others too. Near or below the simulated amounts of Ni*, DFT's layers rebuild the face or react, so their saturation is unsure, and a real face may go on reacting.", "rev-vdW-DF2": 0.0, "r²SCAN+rVV10": 0.0, "optB88-vdW": 0.0, "RPBE": 0.0}, {"member": "δ-Ni₂Si(100)", "note": "With shared crowding, 0 K. At 125 °C rev-vdW-DF2 favours solid C after Ni(EtCp)2, by 1.13 eV an atom; and C after Si2Cl6, by 1.39 eV an atom. The model keeps such atoms on top, for another dose to remove, so a real film may be less pure, or that solid. Any metal from the precursor by itself grows at this compound face's rates, though it would soon cover the face, so such growth may be false. At 600 to 625 °C in rev-vdW-DF2 the deposit rises in step with the precursor's dose, though the precursor alone deposits almost nothing. That run has only the shared steps, and may crowd the precursor's own O, N or Si differently, so either result may be false. The precursor's carbon has no sink in the model's main runs, so any that stays shuts the face, and limits the growth by assumption. A lack of deposition by the precursor alone, or a window's upper end, is therefore no sign that it's stable. In the other limit, if its carbon can also become graphite with no barrier, which may be too easy, the precursor alone first goes on depositing at 225 °C in rev-vdW-DF2.", "r²SCAN+rVV10": 50.0, "optB88-vdW": 25.0, "RPBE": 0.0}]}]}